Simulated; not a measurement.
{"series": "Adsorption of MeOH on bixbyite Y₂O₃(111)", "what_changes": "how the surface is ended", "about": "These values are gathered from the members' own records, and the series may have further members that aren't given here. A pair of members is compared in the methods that have both. The methods disagree on it if two put it in opposite orders, each by more than any stated margin, and it's otherwise too close to tell if one is within that margin. Signs are counted likewise. A percentage is null where the mean size is within the margin. Agreement between methods doesn't show that they're right.", "quantities": [{"quantity": "adsorption energy, in eV", "methods_and_checks": ["Plane-wave PAW DFT, with one adsorbate in a periodic slab's cell. A learned potential proposed the poses, r²SCAN+rVV10 relaxed the best, and the other functionals took its lowest structure, which they relaxed again on metals and left as it was elsewhere, so another form may be lower in them. Each value is for the lowest structure found in which the adsorbate stays whole, counted from the clean slab and the free adsorbate, and is negative for binding. A member that reacted in every start, or in effect in its lowest structure, is missing. Reactions weren't searched for and no barrier was calculated, so a member with no remark on a lower product may be only metastable too. Members can also differ in their cell, as each one's coverage shows, and unlike surfaces in their slab's thickness and in how fully they're ended."], "members": [{"member": "bare bixbyite Y₂O₃(111)", "note": "0.5 per nm²; O bonded to the surface's Y at 2.43 Å, hydrogen-bonded; the search also met a lower product of a reaction, at -2.45 eV in r²SCAN+rVV10", "r²SCAN+rVV10": -1.13, "rev-vdW-DF2": -1.03, "RPBE-D3": -0.9, "HSE06-D3": -1.12, "ωB97M-V": -1.09}, {"member": "fluorinated bixbyite Y₂O₃(111), with 3.1 bridging F per nm²", "note": "0.5 per nm²; O bonded to the surface's Y at 2.41 Å, hydrogen-bonded; its class is unchecked against measurements", "r²SCAN+rVV10": -1.18, "rev-vdW-DF2": -1.1, "RPBE-D3": -1.03, "HSE06-D3": -1.24, "ωB97M-V": -1.17}, {"member": "fluorinated bixbyite Y₂O₃(111), with 9.3 F per nm²", "note": "0.5 per nm²; O bonded to the surface's Y at 2.38 Å; its class is unchecked against measurements", "r²SCAN+rVV10": -0.96, "rev-vdW-DF2": -0.85, "RPBE-D3": -0.71, "HSE06-D3": -0.9, "ωB97M-V": -0.94}, {"member": "hydroxylated bixbyite Y₂O₃(111), with 3.1 bridging OH per nm²", "note": "0.5 per nm²; O bonded to the surface's Y at 2.39 Å, hydrogen-bonded, with 1 Y–O bond of the slab opened; its class is unchecked against measurements", "r²SCAN+rVV10": -1.14, "rev-vdW-DF2": -1.05, "RPBE-D3": -0.98, "HSE06-D3": -1.18, "ωB97M-V": -1.08}], "agreement": {"margin": 0.05, "all methods": {"on_each_member's_sign": {"agree": 4, "disagree": 0}, "on_each_pair's_order": {"agree": 3, "disagree": 0, "too_close_to_tell": 3}}, "rev-vdW-DF2 against r²SCAN+rVV10": {"on_each_member's_sign": {"agree": 4, "disagree": 0}, "on_each_pair's_order": {"agree": 3, "disagree": 0, "too_close_to_tell": 3}, "mean_difference": 0.095, "mean_absolute_difference_as_percent_of_the_mean_size": 8.6, "mean_absolute_difference_in_changes_between_members_as_percent_of_their_mean_size": 14.9}, "RPBE-D3 against r²SCAN+rVV10": {"on_each_member's_sign": {"agree": 4, "disagree": 0}, "on_each_pair's_order": {"agree": 3, "disagree": 0, "too_close_to_tell": 3}, "mean_difference": 0.197, "mean_absolute_difference_as_percent_of_the_mean_size": 17.9, "mean_absolute_difference_in_changes_between_members_as_percent_of_their_mean_size": 55.2}, "HSE06-D3 against r²SCAN+rVV10": {"on_each_member's_sign": {"agree": 4, "disagree": 0}, "on_each_pair's_order": {"agree": 3, "disagree": 0, "too_close_to_tell": 3}, "mean_difference": -0.0075, "mean_absolute_difference_as_percent_of_the_mean_size": 3.9, "mean_absolute_difference_in_changes_between_members_as_percent_of_their_mean_size": 61.2}, "ωB97M-V against r²SCAN+rVV10": {"on_each_member's_sign": {"agree": 4, "disagree": 0}, "on_each_pair's_order": {"agree": 3, "disagree": 0, "too_close_to_tell": 3}, "mean_difference": 0.0325, "mean_absolute_difference_as_percent_of_the_mean_size": 2.9, "mean_absolute_difference_in_changes_between_members_as_percent_of_their_mean_size": 25.4}}}]}